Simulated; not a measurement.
{"property": "ideal tensile strength", "host": "ZnTe", "host_structure": "zinc-blende", "load": "tension along [1 0 0]", "series": ["Ideal strengths of zinc-blende ZnTe", "The ideal strength of zinc-blende crystals in tension along [1 0 0]"], "definition": "The crystal is stretched along [1 0 0], which is z, with its atoms and the other five stresses relaxed. The x axis is along [0 1 0]. The ideal strength is the first peak of the true stress against the engineering strain, along a path that keeps the cell's periodicity and the symmetry that the load leaves. It is an upper bound for a crystal with no defects, and real ones usually fail far below it.", "method": "r²SCAN, PBEsol and RPBE each relaxed the crystal and followed its own path, in VASP 6.6.1 (a patched build), in a cell of 2 atoms with 4,096 k-points and Gaussian smearing of 0.1 eV. All values are from plane waves to 600 eV and the PAW datasets Zn_GW and Te (but Te_GW in HSE06). Stresses were corrected for the basis's Pulay stress. An optimiser of ours relaxed whatever the load's symmetry leaves free, until what was left should change the stress by about 1% or 0.02 GPa, though a point, even the peak, can be some 6% high where the crystal is about to give way. The highest point was then nudged, within that symmetry, and relaxed again more tightly. A fall of under 2% or 0.03 GPa isn't counted as a peak. The peak is the highest calculated point, so its strain can be off by half a step, and its stress can be about 2% low. HSE06 is a single point at r²SCAN's peak, on 125 k-points. Its stress is the slope of its energy along that path, with r²SCAN's change to the finer mesh added, so it only estimates its own peak. The runs had no spin, and at the highest stress a start from parallel moments found no lower state. r²SCAN's path was tested near its highest stress, and further back if it was unstable there. The test took the phonons by finite displacements (Phonopy), at the 16 wavevectors of a supercell of 32 atoms with 54 k-points, and long waves in every direction from the elastic constants under that stress. It misses instabilities at other wavevectors, and any that has healed by that strain. Wavevectors are in the conventional cell's reciprocal vectors. A long wave's stiffness isn't given where a phonon at Γ is imaginary. Gaps are those on the k-mesh. There is no spin–orbit coupling, zero-point motion or temperature.", "known_errors": "On the cases calculated so far, the main method missed its check against published measurements, most of them taken from abstracts or at second hand: the limit in tension should be at least the strength of the best whiskers, nanowires and sheets, and was 2.4 times that at the median of 31 axes. But it was over 10% below in 5, mostly fcc metals along [1 1 0], whose measurements are themselves doubtful. Over all, the order was right in 84% of the pairs whose measurements differ by over 30%. In a sample of cases, a finer k-mesh with less smearing moved most peaks by under 1%, but several metals' by up to 7%. Where a curve pauses, the mesh can also decide whether that pause counts as the first peak, and so change the value severalfold. Single points in a second code, our DFT code, on the same structures gave most peak stresses within 2%, and all over 1 GPa within 6%. Where PBEsol's peak was estimated in the same way as HSE06's, as a test, it missed that functional's own by 1% at the median, but by over 10% in a few cases.", "peak_stress_GPa": {"r2SCAN": 17.1, "PBEsol": 15.5, "RPBE": 12.9, "HSE06": 19.3}, "agreement": "The methods span 6.4 GPa, or 40% of their mean size.", "strain_at_the_peak_percent": {"r2SCAN": 42.5, "PBEsol": 37.5, "RPBE": 40.0}, "how_the_path_ends": {"r2SCAN, PBEsol and RPBE": "The stress passes through a smooth peak."}, "earlier_instability": "In r²SCAN the path becomes unstable at about 28.2% strain and 14.1 GPa, which is 83% of its highest stress, by a soft phonon at q = (0, 1, 0). Beyond that the crystal would leave this path. It may fail there, or turn into a less symmetric form that carries more, which wasn't followed.", "peak_stress_over_modulus_under_this_load_r2SCAN": 0.38, "unstrained_crystal": {"space_group": "F-43m (216)", "conventional_cell_to_which_the_indices_refer": {"r2SCAN": {"a_ang": 6.116}, "PBEsol": {"a_ang": 6.069}, "RPBE": {"a_ang": 6.266}}, "modulus_under_this_load_from_the_elastic_constants_r2SCAN_GPa": 45, "the_same_from_a_parabola_through_the_path's_first_three_points_r2SCAN_GPa": 44, "structure_r2SCAN": {"cell_ang": [[3.058, 3.058, 0.0], [0.0, 3.058, 3.058], [3.058, 0.0, 3.058]], "atoms_ang": ["Zn 0.000 0.000 0.000", "Te 1.529 1.529 1.529"]}}, "path_r2SCAN": {"columns": ["strain_percent", "stress_GPa", "energy_meV_per_atom", "volume_change_percent", "strain_along_x_percent", "strain_along_y_percent", "the_Zn–Te_bond_that_stretches_most_ang", "gap_eV"], "rows": ["0.0 | 0.01 | 0.0 | 0.0 | 0.0 | 0.0 | 2.648 | 1.78", "1.0 | 0.46 | 0.4 | 0.3 | -0.4 | -0.4 | 2.651 | 1.74", "2.5 | 1.16 | 2.6 | 0.7 | -0.9 | -0.9 | 2.655 | 1.69", "5.0 | 2.42 | 10.5 | 1.6 | -1.6 | -1.6 | 2.665 | 1.58", "7.5 | 3.72 | 23.8 | 2.5 | -2.4 | -2.4 | 2.676 | 1.45", "10.0 | 5.09 | 42.5 | 3.4 | -3.0 | -3.0 | 2.688 | 1.31", "12.5 | 6.46 | 66.7 | 4.5 | -3.6 | -3.6 | 2.702 | 1.15", "15.0 | 7.83 | 96.3 | 5.7 | -4.1 | -4.1 | 2.718 | 0.97", "17.5 | 9.19 | 131.2 | 6.9 | -4.6 | -4.6 | 2.736 | 0.78", "20.0 | 10.5 | 171.1 | 8.2 | -5.0 | -5.0 | 2.754 | 0.57", "22.5 | 11.7 | 215.8 | 9.7 | -5.4 | -5.4 | 2.774 | 0.36", "25.0 | 12.8 | 264.8 | 11.2 | -5.7 | -5.7 | 2.795 | 0.0", "27.5 | 13.9 | 317.8 | 12.7 | -6.0 | -6.0 | 2.817 | 0.0", "30.0 | 14.8 | 374.4 | 14.4 | -6.2 | -6.2 | 2.84 | 0.0", "32.5 | 15.6 | 434.0 | 16.1 | -6.4 | -6.4 | 2.864 | 0.0", "35.0 | 16.2 | 496.2 | 17.8 | -6.6 | -6.6 | 2.888 | 0.0", "37.5 | 16.7 | 560.4 | 19.5 | -6.8 | -6.8 | 2.913 | 0.0", "40.0 | 17.0 | 625.8 | 21.0 | -7.0 | -7.0 | 2.937 | 0.0", "42.5 | 17.1 | 691.2 | 21.6 | -7.6 | -7.6 | 2.956 | 0.0", "45.0 | 16.8 | 755.2 | 21.7 | -8.4 | -8.4 | 2.973 | 0.0", "47.5 | 16.2 | 815.8 | 20.8 | -9.5 | -9.5 | 2.986 | 0.0"]}, "tests_of_stability_r2SCAN": {"columns": ["strain_percent", "lowest_phonon", "stiffness_of_the_softest_long_wave_GPa"], "rows": ["25.0 | 1.16 THz at q = (0, 0.5, -0.5) | 2.2", "27.5 | 0.84 THz at q = (0, 1, 0) | 1.4", "30.0 | 1.42i THz at q = (0, 1, 0) | 0.7", "32.5 | 2.22i THz at q = (0, 1, 0) | -2.9", "37.5 | 3.31i THz at q = (0, 1, 0) | –"]}, "path_PBEsol_strain_percent_and_stress_GPa": "0.0 0.0; 1.0 0.44; 2.5 1.12; 5.0 2.32; 7.5 3.6; 10.0 4.93; 12.5 6.26; 15.0 7.59; 17.5 8.9; 20.0 10.1; 22.5 11.3; 25.0 12.4; 27.5 13.4; 30.0 14.2; 32.5 14.9; 35.0 15.4; 37.5 15.5; 40.0 15.3; 42.5 14.6", "path_RPBE_strain_percent_and_stress_GPa": "0.0 0.0; 1.0 0.37; 2.5 0.98; 5.0 2.03; 7.5 3.1; 10.0 4.2; 12.5 5.29; 15.0 6.37; 17.5 7.39; 20.0 8.37; 22.5 9.28; 25.0 10.1; 27.5 10.8; 30.0 11.5; 32.5 12.0; 35.0 12.4; 37.5 12.7; 40.0 12.9; 42.5 12.9; 45.0 12.6", "at_the_highest_stress_r2SCAN": {"space_group": "I-4m2 (119)", "stresses_xx_yy_zz_yz_xz_xy_GPa_tension_positive": [0.0, 0.0, 17.1, 0.0, 0.0, 0.0], "bonds_in_the_cell_with_their_lengths_unstrained_and_here_ang": ["4 Zn–Te: 2.65 to 2.96"], "structure": {"cell_ang": [[2.825, 2.825, 0.0], [0.0, 2.825, 4.358], [2.825, 0.0, 4.358]], "atoms_ang": ["Zn 0.000 0.000 0.000", "Te 1.412 1.412 2.179"]}}, "gaps_there_on_HSE06's_mesh_eV": {"HSE06": 0.0, "r2SCAN": 0.0}, "run_times": ["r²SCAN relaxation of the crystal, in VASP (2 atoms): 253 s on 16 vCPUs (AMD EPYC).", "r²SCAN relaxations along the path, in VASP, 2 runs (2 atoms): 468 to 1,229 s each on 16 vCPUs (AMD EPYC).", "r²SCAN single point at the peak, and a trial of moments, in VASP (2 atoms): 300 s on 16 vCPUs (AMD EPYC).", "HSE06 single point at the peak, in VASP (2 atoms): 190 s on 32 vCPUs (AMD EPYC).", "r²SCAN single point at the peak, in VASP (2 atoms): 20 s on 16 vCPUs (AMD EPYC).", "r²SCAN phonons and stiffness of the unstrained crystal, in VASP (32 atoms): 2,783 s on 32 vCPUs (Intel Xeon).", "r²SCAN phonons and stiffness of the strained crystal, in VASP, 5 runs (32 atoms): 2,441 to 7,558 s each on 32 vCPUs (AMD EPYC, Intel Xeon).", "PBEsol relaxation of the crystal, in VASP (2 atoms): 38 s on 16 vCPUs (AMD EPYC).", "PBEsol relaxations along the path, in VASP (2 atoms): 567 s on 16 vCPUs (AMD EPYC).", "RPBE relaxation of the crystal, in VASP (2 atoms): 32 s on 16 vCPUs (AMD EPYC).", "RPBE relaxations along the path, in VASP (2 atoms): 472 s on 16 vCPUs (Intel Xeon)."]}